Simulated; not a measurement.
{"material": "P4/mcc TaTe₄(100) on Pnma YCuS₂(100)", "family": "metals on semiconductors and insulators", "design": {"substrate": "YCuS2", "film": "TaTe4", "fit": 1}, "method": "One abrupt interface between two stoichiometric slabs in vacuum, at 0 K, with the film strained to the substrate. Indices are on the axes of each space group's standard setting. Each crystal was relaxed beforehand in r²SCAN+rVV10 in VASP. The learned potential PET-MAD ranked its faces and endings, and with D3 chose the arrangement, and but for magnetic metals and some other magnets set the film's thinning and inner displacements and each slab's far face, which DFT holds as they are. r²SCAN+rVV10 in our DFT code (PAW, 480 eV, dipole correction) relaxed up to 6 Å on each side of the interface, and the same atoms of each slab alone, for up to three pairs of endings. The values are those of the pair with the highest work of separation less the cost of its two cuts, which is the potential's less what the bare slabs gain in DFT. Band edges are those of the unstrained bulk crystals in HSE06, plus any spin–orbit shift from r²SCAN in VASP, lined up by the atoms' potentials in each slab's middle, and followed to the interface along any field there.", "check_against_measurements": {"summary": "The barriers were compared with published measurements on 249 pairs, whatever face was measured and with a pair's two barriers related by its measured gap, and were 0.45 eV off for electrons and 0.53 for holes (root mean square), with the largest misses on wide gaps. Their differences between two substrates under one metal beat predicting none, though for electrons only narrowly without the gaps of over 5 eV, but those between two metals on one substrate didn't: they were 0.44 eV off against 0.38, though 70% of those measured at 0.2 eV or more had the right sign. The works were compared with those of 62 pairs, mostly from liquid drops on ceramics or glass and then raised by 28% (the median by which the solid metals' calculated surface energies exceed their liquids' measured surface tensions), and were 0.76 J/m² too high on average, most of all on nitrides, SiC and diamond, and their differences were worse than predicting none (1.04 against 0.54 J/m²). The dipole is unchecked. Where two metals' barriers were calculated to differ by 0.65 eV or more, the measured difference was typically a third of that, so a ranking of metals is the calculation's, and may not hold in real contacts. The 25 electron barriers that were calculated at 0.6 eV or less, with 1.5 eV or more for holes, were 0.5 eV too low on average. About a fifth of the library was added after this comparison: most of its magnets, ordered alloys and semimetals, every crystal of over 24 atoms, and those with Pr, Nd or a noble gas. Eleven electron barriers with those metals, seven of them Cr's, were then 0.77 eV off, or 0.43 without Cr on BN, which was 2.2 eV too low. Three more were stopped unfinished.", "properties": {"electron barrier": {"bar": "missed, with an error in a change of substrate of 0.63 eV, against a bar of 0.40 and 1.31 for predicting no change", "least_change_taken_as_resolved": "0.65 eV"}, "hole barrier": {"bar": "missed, with an error in a change of substrate of 0.80 eV, against a bar of 0.40 and 1.71 for predicting no change", "least_change_taken_as_resolved": "0.8 eV"}}, "failed": {"a barrier's change between two metals on one substrate": "an error of 0.44 eV, against a bar of 0.40 and 0.38 for predicting no change", "work of separation": "an error in a change of 1.04 J/m², against a bar of 0.45 and 0.54 for predicting no change"}}, "known_limit": "Against measurements of liquid metals on crystals with a gap, this method's works of separation did worse than predicting no change. They are those of ideal, clean faces, and can be many times the measured ones, above all on diamond, SiC and nitrides.", "warnings": ["Nothing tests how far the two crystals would react in time, or whether this interface could be grown. Other faces, endings or oxygen contents can give very different values."], "substrate": {"formula": "YCuS2", "space_group": "Pnma", "lattice_lengths_A": [13.398, 3.93, 6.229], "face": "(100)", "cells_in_the_ending": 1, "outer_planes_before_relaxing": "S, Y at 0.9 Å, CuS at 2.2 Å", "on_the_relaxed_bare_face": "each element's outermost atom lies at a depth of 0.0 Å for S, 1.1 Å for Y and 2.1 Å for Cu", "hse06_gap_eV": 2.65, "r2scan_rvv10_gap_without_spin_orbit_coupling_eV": 1.89, "spin_orbit_coupling_included": true, "bare_ionisation_energy_eV": 6.22, "bare_electron_affinity_eV": 3.57}, "film": {"formula": "TaTe4", "space_group": "P4/mcc", "lattice_lengths_A": [6.552, 6.552, 6.866], "face": "(100)", "cells_in_the_ending": 1, "outer_planes_before_relaxing": "Te₂, Te₂ at 1.2 Å, Ta₂ at 2.1 Å", "on_the_relaxed_bare_face": "each element's outermost atom lies at a depth of 0.0 Å for Te and 2.3 Å for Ta", "note": "The lattice lengths are the unstrained crystal's, and the bare levels the strained film's.", "bare_work_function_eV": 4.85}, "fit": "3 cells of TaTe₄(100) on 5 of YCuS₂(100), with [010] along [001], in 122.4 Å² and 180 atoms; the film is strained by −4.6% and −4.9% in the plane and +1.1% along its normal", "values": {"electron_barrier_eV": 1.78, "hole_barrier_eV": 0.87, "work_of_separation_J_per_m2": 0.46, "shortest_distance_across_A": 3.15, "interface_dipole_eV": -0.51}, "standard_errors": {}, "definitions": {"electron_barrier_eV": "The substrate's conduction edge less the Fermi level.", "hole_barrier_eV": "The Fermi level less the substrate's valence edge.", "work_of_separation_J_per_m2": "The energy to part the interface into two relaxed slabs, with the film still strained.", "shortest_distance_across_A": "The shortest distance between an atom of the substrate and one of the film.", "interface_dipole_eV": "How far joining raises the film's levels against the substrate's, from where a common vacuum level puts them."}, "search": ["the learned potential PET-MAD, with D3's dispersion, relaxed 32 placings, and has a work of separation of 0.49 J/m² for this one", "YCuS₂ ends, before relaxing and in one cell of its face, in S, Y at 0.9 Å, CuS at 2.2 Å", "TaTe₄ ends, before relaxing and in one cell of its face, in Te₂, Te₂ at 1.2 Å, Ta₂ at 2.1 Å"], "other_endings": [], "bonding": "shortest distance across 3.15 Å (Te–Y, the film's atom first); contacts within 1.17 times their covalent radii and 0.7 Å of both atoms' shortest: Te–Y 4.1 per nm² at 3.15–3.63 Å", "structure": {"cell_A": [[0.0, 6.229, 0.0], [-19.65, 0.0, 0.0], [0.0, 0.0, 44.8]], "symbols": "S Y Cu S S Cu Y S S Y Cu S S Cu Y S S Y Cu S S Cu Y S S Y Cu S S Cu Y S S Y Cu S S Cu Y S S Y Cu S S Cu Y S S Y Cu S S Cu Y S S Y Cu S S Cu Y S S Y Cu S S Cu Y S S Y Cu S S Cu Y S S Y Cu S S Cu Y S S Y Cu S S Cu Y S S Y Cu S S Cu Y S S Y Cu S S Cu Y S S Y Cu S S Cu Y S Te Te Te Te Ta Ta Te Te Te Te Te Te Te Te Ta Ta Te Te Te Te Te Te Te Te Ta Ta Te Te Te Te Te Te Te Te Ta Ta Te Te Te Te Te Te Te Te Ta Ta Te Te Te Te Te Te Te Te Ta Ta Te Te Te Te", "substrate_atoms": 120, "positions_from_the_learned_potential_A": [[-12.77, 4.71, 6.52], [-14.73, 6.04, 7.58], [-12.76, 3.86, 8.63], [-12.77, 1.51, 8.73], [-14.74, 4.64, 9.84], [-14.74, 2.31, 9.85], [-12.77, 6.21, 11.06], [-14.74, 1.49, 12.0], [-12.77, 4.61, 13.23], [-14.74, 3.09, 14.17], [-12.77, 5.46, 15.34], [-12.77, 1.57, 15.45], [-14.74, 4.66, 16.47], [-14.74, 0.77, 16.58], [-12.77, 3.14, 17.75], [-14.74, 1.62, 18.69], [-12.77, 4.74, 19.93], [-14.74, 0.03, 20.87], [-12.77, 3.93, 22.08], [-12.78, 1.58, 22.1], [-14.75, 4.73, 23.2], [-14.77, 2.39, 23.18], [-12.83, 0.16, 24.41], [-14.81, 1.64, 25.3], [-8.84, 4.71, 6.52], [-10.8, 6.04, 7.58], [-8.83, 3.86, 8.63], [-8.84, 1.51, 8.73], [-10.81, 4.64, 9.84], [-10.81, 2.31, 9.85], [-8.84, 6.21, 11.06], [-10.81, 1.49, 12.0], [-8.84, 4.61, 13.23], [-10.81, 3.09, 14.17], [-8.84, 5.46, 15.34], [-8.84, 1.57, 15.45], [-10.81, 4.66, 16.47], [-10.81, 0.77, 16.58], [-8.84, 3.14, 17.75], [-10.81, 1.62, 18.69], [-8.84, 4.74, 19.93], [-10.81, 0.02, 20.87], [-8.86, 3.93, 22.07], [-8.84, 1.58, 22.1], [-10.81, 4.73, 23.21], [-10.82, 2.38, 23.25], [-8.79, 0.15, 24.41], [-10.81, 1.51, 25.34], [-4.91, 4.71, 6.52], [-6.87, 6.04, 7.58], [-4.9, 3.86, 8.63], [-4.91, 1.51, 8.73], [-6.88, 4.64, 9.84], [-6.88, 2.31, 9.85], [-4.91, 6.21, 11.06], [-6.88, 1.49, 12.0], [-4.91, 4.61, 13.23], [-6.88, 3.09, 14.17], [-4.91, 5.46, 15.34], [-4.91, 1.57, 15.45], [-6.88, 4.66, 16.47], [-6.88, 0.77, 16.58], [-4.91, 3.14, 17.75], [-6.88, 1.62, 18.69], [-4.91, 4.74, 19.93], [-6.87, 0.03, 20.86], [-4.9, 3.91, 22.06], [-4.9, 1.55, 22.1], [-6.86, 4.73, 23.19], [-6.86, 2.39, 23.17], [-4.87, 0.11, 24.46], [-6.81, 1.63, 25.3], [-0.98, 4.71, 6.52], [-2.94, 6.04, 7.58], [-0.97, 3.86, 8.63], [-0.98, 1.51, 8.73], [-2.95, 4.64, 9.84], [-2.95, 2.31, 9.85], [-0.98, 6.21, 11.06], [-2.95, 1.49, 12.0], [-0.98, 4.61, 13.23], [-2.95, 3.09, 14.17], [-0.98, 5.46, 15.34], [-0.98, 1.57, 15.45], [-2.95, 4.66, 16.47], [-2.95, 0.77, 16.58], [-0.98, 3.14, 17.75], [-2.95, 1.62, 18.69], [-0.98, 4.74, 19.93], [-2.95, 0.03, 20.85], [-0.98, 3.93, 22.06], [-0.98, 1.6, 22.02], [-2.94, 4.72, 23.18], [-2.94, 2.38, 23.19], [-0.99, 0.17, 24.31], [-2.92, 1.6, 25.31], [-16.7, 4.71, 6.52], [-18.66, 6.04, 7.58], [-16.69, 3.86, 8.63], [-16.7, 1.51, 8.73], [-18.67, 4.64, 9.84], [-18.67, 2.31, 9.85], [-16.7, 6.21, 11.06], [-18.67, 1.49, 12.0], [-16.7, 4.61, 13.23], [-18.67, 3.09, 14.17], [-16.7, 5.46, 15.34], [-16.7, 1.57, 15.45], [-18.67, 4.66, 16.47], [-18.67, 0.77, 16.58], [-16.7, 3.14, 17.75], [-18.67, 1.62, 18.69], [-16.7, 4.74, 19.93], [-18.66, 0.03, 20.85], [-16.72, 3.91, 22.06], [-16.72, 1.55, 22.1], [-18.67, 4.72, 23.18], [-18.68, 2.38, 23.19], [-16.75, 0.11, 24.46], [-18.7, 1.6, 25.31], [-14.09, 4.11, 38.27], [-10.82, 5.43, 38.28], [-14.1, 0.62, 37.16], [-10.82, 2.71, 37.16], [-9.18, 4.78, 36.02], [-12.46, 4.78, 36.02], [-14.09, 2.66, 35.08], [-10.82, 0.66, 35.08], [-14.1, 5.79, 33.85], [-10.82, 3.75, 33.85], [-14.13, 3.76, 31.79], [-10.81, 5.78, 31.84], [-14.1, 0.65, 30.57], [-10.81, 2.66, 30.63], [-9.18, 4.76, 29.69], [-12.43, 4.76, 29.68], [-14.03, 2.7, 28.5], [-10.81, 0.6, 28.6], [-13.94, 5.4, 27.35], [-10.81, 4.1, 27.41], [-7.54, 4.11, 38.27], [-4.27, 5.43, 38.28], [-7.55, 0.62, 37.16], [-4.27, 2.71, 37.16], [-2.63, 4.78, 36.02], [-5.91, 4.78, 36.02], [-7.54, 2.66, 35.08], [-4.27, 0.66, 35.08], [-7.55, 5.79, 33.85], [-4.27, 3.75, 33.85], [-7.49, 3.76, 31.8], [-4.24, 5.77, 31.72], [-7.52, 0.64, 30.57], [-4.26, 2.68, 30.44], [-2.66, 4.8, 29.48], [-5.91, 4.79, 29.54], [-7.59, 2.7, 28.5], [-4.32, 0.63, 28.41], [-7.67, 5.39, 27.35], [-4.35, 4.13, 27.19], [-0.99, 4.11, 38.27], [-17.37, 5.43, 38.28], [-1.0, 0.62, 37.16], [-17.37, 2.71, 37.16], [-15.73, 4.78, 36.02], [-19.01, 4.78, 36.02], [-0.99, 2.66, 35.08], [-17.37, 0.66, 35.08], [-1.0, 5.79, 33.85], [-17.37, 3.75, 33.85], [-0.98, 3.81, 31.67], [-17.38, 5.77, 31.72], [-0.98, 0.67, 30.44], [-17.36, 2.69, 30.44], [-15.7, 4.79, 29.55], [-18.96, 4.8, 29.48], [-0.98, 2.74, 28.36], [-17.3, 0.64, 28.41], [-0.98, 5.48, 27.3], [-17.27, 4.14, 27.18]], "relaxed_positions_A": [[-12.77, 4.71, 6.52], [-14.73, 6.04, 7.58], [-12.76, 3.86, 8.63], [-12.77, 1.51, 8.73], [-14.74, 4.64, 9.84], [-14.74, 2.31, 9.85], [-12.77, 6.21, 11.06], [-14.74, 1.49, 12.0], [-12.77, 4.61, 13.23], [-14.74, 3.09, 14.17], [-12.77, 5.46, 15.34], [-12.77, 1.57, 15.45], [-14.74, 4.66, 16.47], [-14.74, 0.77, 16.58], [-12.77, 3.14, 17.75], [-14.74, 1.62, 18.69], [-12.77, 4.74, 19.93], [-14.74, 0.03, 20.86], [-12.77, 3.95, 22.08], [-12.77, 1.61, 22.08], [-14.75, 4.75, 23.21], [-14.77, 2.42, 23.16], [-12.82, 0.19, 24.39], [-14.8, 1.67, 25.3], [-8.84, 4.71, 6.52], [-10.8, 6.04, 7.58], [-8.83, 3.86, 8.63], [-8.84, 1.51, 8.73], [-10.81, 4.64, 9.84], [-10.81, 2.31, 9.85], [-8.84, 6.21, 11.06], [-10.81, 1.49, 12.0], [-8.84, 4.61, 13.23], [-10.81, 3.09, 14.17], [-8.84, 5.46, 15.34], [-8.84, 1.57, 15.45], [-10.81, 4.66, 16.47], [-10.81, 0.77, 16.58], [-8.84, 3.14, 17.75], [-10.81, 1.62, 18.69], [-8.84, 4.74, 19.93], [-10.81, 0.02, 20.86], [-8.85, 3.95, 22.08], [-8.84, 1.61, 22.08], [-10.81, 4.75, 23.23], [-10.81, 2.4, 23.24], [-8.8, 0.19, 24.39], [-10.81, 1.55, 25.34], [-4.91, 4.71, 6.52], [-6.87, 6.04, 7.58], [-4.9, 3.86, 8.63], [-4.91, 1.51, 8.73], [-6.88, 4.64, 9.84], [-6.88, 2.31, 9.85], [-4.91, 6.21, 11.06], [-6.88, 1.49, 12.0], [-4.91, 4.61, 13.23], [-6.88, 3.09, 14.17], [-4.91, 5.46, 15.34], [-4.91, 1.57, 15.45], [-6.88, 4.66, 16.47], [-6.88, 0.77, 16.58], [-4.91, 3.14, 17.75], [-6.88, 1.62, 18.69], [-4.91, 4.74, 19.93], [-6.88, 0.03, 20.86], [-4.91, 3.94, 22.07], [-4.9, 1.59, 22.07], [-6.87, 4.75, 23.21], [-6.85, 2.41, 23.16], [-4.88, 0.17, 24.41], [-6.82, 1.67, 25.3], [-0.98, 4.71, 6.52], [-2.94, 6.04, 7.58], [-0.97, 3.86, 8.63], [-0.98, 1.51, 8.73], [-2.95, 4.64, 9.84], [-2.95, 2.31, 9.85], [-0.98, 6.21, 11.06], [-2.95, 1.49, 12.0], [-0.98, 4.61, 13.23], [-2.95, 3.09, 14.17], [-0.98, 5.46, 15.34], [-0.98, 1.57, 15.45], [-2.95, 4.66, 16.47], [-2.95, 0.77, 16.58], [-0.98, 3.14, 17.75], [-2.95, 1.62, 18.69], [-0.98, 4.74, 19.93], [-2.95, 0.02, 20.84], [-0.98, 3.96, 22.08], [-0.98, 1.63, 22.0], [-2.95, 4.74, 23.2], [-2.94, 2.4, 23.17], [-0.98, 0.2, 24.28], [-2.91, 1.63, 25.3], [-16.7, 4.71, 6.52], [-18.66, 6.04, 7.58], [-16.69, 3.86, 8.63], [-16.7, 1.51, 8.73], [-18.67, 4.64, 9.84], [-18.67, 2.31, 9.85], [-16.7, 6.21, 11.06], [-18.67, 1.49, 12.0], [-16.7, 4.61, 13.23], [-18.67, 3.09, 14.17], [-16.7, 5.46, 15.34], [-16.7, 1.57, 15.45], [-18.67, 4.66, 16.47], [-18.67, 0.77, 16.58], [-16.7, 3.14, 17.75], [-18.67, 1.62, 18.69], [-16.7, 4.74, 19.93], [-18.67, 0.02, 20.84], [-16.71, 3.94, 22.07], [-16.71, 1.59, 22.07], [-18.67, 4.74, 23.2], [-18.67, 2.4, 23.17], [-16.74, 0.17, 24.41], [-18.7, 1.63, 25.3], [-14.08, 4.1, 38.52], [-10.8, 5.42, 38.52], [-14.08, 0.6, 37.41], [-10.81, 2.7, 37.41], [-9.16, 4.76, 36.26], [-12.44, 4.76, 36.26], [-14.08, 2.64, 35.33], [-10.8, 0.64, 35.32], [-14.08, 5.78, 34.1], [-10.81, 3.73, 34.1], [-14.16, 3.8, 31.9], [-10.81, 5.72, 31.97], [-14.12, 0.6, 30.69], [-10.81, 2.67, 30.79], [-9.18, 4.74, 29.8], [-12.44, 4.74, 29.8], [-14.01, 2.66, 28.64], [-10.81, 0.6, 28.76], [-13.91, 5.38, 27.4], [-10.81, 4.11, 27.49], [-7.53, 4.1, 38.52], [-4.25, 5.42, 38.52], [-7.53, 0.6, 37.41], [-4.26, 2.7, 37.41], [-2.61, 4.76, 36.26], [-5.89, 4.76, 36.26], [-7.53, 2.64, 35.33], [-4.25, 0.64, 35.32], [-7.53, 5.78, 34.1], [-4.26, 3.73, 34.1], [-7.45, 3.8, 31.9], [-4.21, 5.69, 31.78], [-7.5, 0.6, 30.69], [-4.24, 2.68, 30.52], [-2.64, 4.76, 29.49], [-5.91, 4.76, 29.6], [-7.61, 2.66, 28.64], [-4.32, 0.6, 28.48], [-7.71, 5.38, 27.4], [-4.38, 4.12, 27.2], [-0.98, 4.1, 38.52], [-17.35, 5.42, 38.52], [-0.98, 0.6, 37.41], [-17.36, 2.7, 37.41], [-15.71, 4.76, 36.26], [-18.99, 4.76, 36.26], [-0.98, 2.64, 35.33], [-17.35, 0.64, 35.32], [-0.98, 5.78, 34.1], [-17.36, 3.73, 34.1], [-0.98, 3.83, 31.73], [-17.4, 5.69, 31.78], [-0.98, 0.61, 30.49], [-17.37, 2.68, 30.52], [-15.7, 4.76, 29.6], [-18.98, 4.76, 29.49], [-0.98, 2.67, 28.43], [-17.3, 0.6, 28.47], [-0.98, 5.39, 27.26], [-17.24, 4.12, 27.2]], "largest_force_eV_per_A": 0.033}, "run_times": ["structure search with the learned potential PET-MAD and D3 (180 atoms): 252 s on 16 vCPUs (AMD EPYC).", "r²SCAN+rVV10 potentials and edges of a bulk crystal in our DFT code (16 atoms): 5 s on 16 vCPUs (AMD EPYC).", "HSE06 band edges of a bulk crystal in our DFT code (16 atoms): 10 s on 16 vCPUs (AMD EPYC).", "r²SCAN+rVV10 relaxation of a slab in our DFT code, 3 runs (60 to 180 atoms): 157 to 1,454 s each on 16 vCPUs (AMD EPYC).", "r²SCAN+rVV10 single point of a slab in our DFT code (180 atoms): 302 s on 60 vCPUs (Intel Xeon).", "r²SCAN+rVV10 single point of a slab in our DFT code, 2 runs (60 to 120 atoms): 78 to 813 s each on 16 vCPUs (Intel Xeon)."]}